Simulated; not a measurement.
{"formula": "BaLuSi4N7", "space_group": "P6_3mc", "property": "orbital make-up of the electronic states", "method": {"name": "r²SCAN, with Löwdin's projections of the states", "program": "our DFT code", "known_error": "In our tests on 61 crystals, our DFT code and VASP agreed within 0.05 eV on a centre and 1 point on a share nine times in ten, but another choice of orbitals often changes a share by 10 to 60% of itself, and typically moves a centre by 0.1 eV, or by 0.3 for an early metal's d and 0.7 for a metal's p."}, "notes": ["Our DFT code projects the states on free atoms' orbitals, made orthogonal by Löwdin's method, and our own script averages over energy, so counts and shares are approximate.", "A shell's centre is the mean energy of the middle 80% of its filled states, over all its element's atoms, and its marks are the means around their 10% and 90% points. Its count includes its share of the bonds, so a formally empty shell has one too.", "What a shell has below the lowest energy that is counted, as in the 2s bands of N, O and F, is left out, so its count can be short.", "Energies are from the valence-band top, and states are counted down to −12 eV, or −17 for Ba 5p. A shell may have gaps between its marks, so its centre is a mean and needn't be a level. Weight in a distant band can pull a mark far out, and the centre too.", "The shares of the highest filled and the lowest empty state are means over any states that are degenerate with them. Those within 0.3 eV can differ, since a flatter band nearby can outweigh that state.", "The rest of the states lies in shells that aren't named, such as most elements' outer s, or in no orbital, as between the atoms. Most metals' empty p shells aren't projected on, so their neighbours' counts and shares take in part of that weight.", "The empty d shell of Ba is projected on for the shares, and not for the counts.", "The d shells of Ba and Lu are wide enough to take in part of the neighbours' states, so their weight in the filled states can be too high.", "r²SCAN puts Lu's filled 4f levels too high, so their centre is too shallow.", "These states are calculated without spin–orbit coupling, which would split Ba 5p and Lu 4f.", "The remaining notes are on the crystal's structure and ground state.", "The gap in r²SCAN is typically 20 to 30% too narrow, by our tests."], "values": {"filled_shells": {"Ba 5p": {"electrons_per_atom": 5.9, "centre_eV": -11.28, "lower_mark_eV": -11.5, "upper_mark_eV": -9.7}, "Lu 5d": {"electrons_per_atom": 1.4, "centre_eV": -3.18, "lower_mark_eV": -7.1, "upper_mark_eV": -1.0}, "Lu 4f": {"electrons_per_atom": 14.0, "centre_eV": -2.46, "lower_mark_eV": -2.8, "upper_mark_eV": -2.0}, "Si 3p": {"electrons_per_atom": 1.1, "centre_eV": -4.92, "lower_mark_eV": -7.6, "upper_mark_eV": -2.6}, "N 2p": {"electrons_per_atom": 4.5, "centre_eV": -3.27, "lower_mark_eV": -7.0, "upper_mark_eV": -0.8}}, "shares_within_0.3_eV_of_the_valence_band_top_percent": {"N 2p": 90, "Ba 5d": 2, "Lu 5d": 2, "Lu 4f": 1, "Si 3p": 1, "the rest": 3}, "shares_within_0.3_eV_of_the_conduction_band_bottom_percent": {"Si 3p": 29, "Ba 5d": 24, "N 2p": 6, "Lu 5d": 6, "the rest": 35}, "shares_of_the_highest_filled_state_percent": {"N 2p": 92, "Si 3p": 1, "Lu 4f": 1, "Ba 5d": 1, "Lu 5d": 1, "the rest": 3}, "shares_of_the_lowest_empty_state_percent": {"Ba 5d": 37, "Si 3p": 32, "N 2p": 4, "Lu 5d": 1, "the rest": 26}}, "structure": {"cell": {"a": 6.017, "c": 9.796}, "sites": [["Ba", "2b", "1/3", "2/3", 0], ["Lu", "2b", "1/3", "2/3", 0.3738], ["Si", "2a", 0, 0, 0.4507], ["Si", "6c", 0.1741, 0.8259, 0.6837], ["N", "2a", 0, 0, 0.2593], ["N", "6c", 0.154, 0.846, 0.51], ["N", "6c", 0.4889, 0.5111, 0.7377]], "relaxed_in": "r²SCAN", "starting_structure": "a guess, made by putting other elements into another crystal's structure, and relaxing or resizing it with learned potentials"}, "ground_state": {"method": "r²SCAN", "program": "our DFT code", "energy_above_hull_meV_per_atom": 0, "magnetic_order": "none"}, "notes_on_the_results": {"notes": ["The highest energy at which Ba 5p holds most of the states is −11.04 eV, and the next band begins 2.35 eV above that."]}, "run_times": {"this_property": ["Our DFT code, r²SCAN single point with density of states, 2 runs (26 atoms, 75 k-points, 726-point k-mesh for the density of states): 27 to 38 s each on 16 vCPUs (AMD EPYC).", "Of these, the runs added for the analysis of the shells (methods run: r²SCAN) used 7.2 vCPU-minutes.", "Of these, the runs added for the analysis of the band edges (methods run: r²SCAN) used 10 vCPU-minutes.", "A calculation may also rest on runs that weren't added for it."]}}